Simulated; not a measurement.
{"formula": "FrICl2", "space_group": "R-3m", "property": "band gap", "method": {"name": "HSE06, without phonons or spin–orbit coupling, but for the values that name the coupling", "program": "dft", "known_error": "In our tests on 150 semiconductors to which it gave 1 to 4 eV, HSE06 missed the measured gap by 0.3 eV on average, and was up to about 1 eV too narrow in ionic ones."}, "notes": ["HSE06's band edges were sought on its k-mesh, at points where the ground state's bands lie at or near their edges, and where its own levels pointed to a narrower gap. So a place that symmetry doesn't fix is usually taken from those bands, and is only rough.", "The change that spin–orbit coupling makes to the gap is from HSE06 made self-consistent with it.", "In our tests on 16 gaps under 4 eV, HSE06 with the coupling was 0.2 eV narrower than measured on average, and it can be 1 eV narrower in an ionic crystal.", "Coordinates of k are in the reciprocal axes of the conventional cell.", "The remaining notes are on the crystal's structure and ground state.", "Rough estimates, from structures that learned potentials relaxed, put some other structures of this formula higher, and DFT didn't calculate them.", "Nearly all the compounds of Fr from which the hull is built are copies of like elements' compounds, so a missing competing phase is likelier than usual."], "structure": {"cell": {"a": 6.312, "c": 12.338}, "sites": [["Fr", "3a", 0, 0, 0], ["I", "3b", 0, 0, 0.5], ["Cl", "6c", 0, 0, 0.2928]], "relaxed_in": "r²SCAN+rVV10", "starting_structure": "a guess, made by putting other elements into another crystal's structure, with its cell estimated from like compounds, by learned potentials and a fit to DFT's volumes"}, "values": {"band_gap_eV": 3.29, "gap_type": "indirect", "valence_top_at": "zone-boundary point k = (0, 0.5, 1)", "conduction_bottom_at": "near k = (0, 0, 0.6)", "least_direct_gap_eV": 3.62, "least_direct_gap_at": "near k = (0, 0.37, 1.33)", "band_gap_with_spin_orbit_eV": 3.17, "least_direct_gap_with_spin_orbit_eV": 3.42}, "ground_state": {"method": "r²SCAN+rVV10", "program": "dft", "energy_above_hull_meV_per_atom": 0, "band_gap_eV": 2.48, "band_gap_with_spin_orbit_eV": 2.38, "magnetic_order": "none"}, "run_times": {"this_property": ["HSE06 single point with band energies, 2 runs (4 atoms): 7 s (3×3×3 k-mesh, bands at 4 k-points) and 40 s (80 k-points, bands at 3 k-points) on 16 vCPUs (Intel Xeon).", "HSE06+SOC single point with band energies (4 atoms, 3×3×3 k-mesh, bands at 4 k-points): 2.2 min on 16 vCPUs (AMD EPYC).", "Together these used 49 vCPU-minutes."]}}